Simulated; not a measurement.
{"formula": "LiBr·2H2O", "space_group": "P2_1/c", "property": "band gap", "method": {"name": "HSE06, without phonons or spin–orbit coupling, but for the values that name the coupling", "program": "dft", "known_error": "In our tests on crystals other than halides to which it gave 4 to 6 eV, HSE06 missed 14 measured band gaps by 0.4 eV on average, nearly always too narrow, and 28 edges of absorption by as much, either way."}, "structure": {"cell": {"a": 6.265, "b": 9.386, "c": 6.212, "beta": 110.89}, "sites": [["Li", "4e", 0.0018, 0.1604, 0.0399], ["O", "4e", 0.1816, 0.2034, 0.8116], ["O", "4e", 0.1937, 0.5135, 0.6919], ["H", "4e", 0.2112, 0.1072, 0.7663], ["H", "4e", 0.2168, 0.5426, 0.8502], ["H", "4e", 0.3337, 0.2421, 0.8878], ["H", "4e", 0.3482, 0.0043, 0.1949], ["Br", "4e", 0.3017, 0.621, 0.2134]], "relaxed_in": "r²SCAN+rVV10", "starting_structure": "a guess, made by putting other elements into another crystal's structure, and relaxing or resizing it with learned potentials"}, "values": {"band_gap_eV": 5.74, "gap_type": "direct", "valence_top_at": "Γ", "conduction_bottom_at": "Γ", "least_direct_gap_eV": 5.74, "band_gap_with_spin_orbit_eV": 5.65}, "ground_state": {"method": "r²SCAN+rVV10", "program": "dft", "energy_above_hull_meV_per_atom": 0, "band_gap_eV": 4.97, "magnetic_order": "none"}, "notes_on_the_results": {"notes": ["The gap with spin–orbit coupling is HSE06's, less the 0.09 eV that the coupling takes from the gap in r²SCAN on this structure."]}, "run_times": {"this_property": ["HSE06 single point with band energies (32 atoms, 20 k-points, bands at 6 k-points): 13 s on 16 vCPUs (AMD EPYC).", "r²SCAN single point (32 atoms, 32 k-points): 12 s on 4 vCPUs (AMD EPYC).", "r²SCAN single point (32 atoms, 120 k-points): 7 s on 16 vCPUs (AMD EPYC).", "r²SCAN single point with band energies (32 atoms, 32 k-points, bands at 76 k-points): 9 s on 16 vCPUs (AMD EPYC).", "r²SCAN single point with band energies (32 atoms, 32 k-points, bands at 5 k-points): 11 s on 4 vCPUs (AMD EPYC).", "r²SCAN+SOC single point with band energies (32 atoms, 32 k-points, with a search for the band edges over many further k-points): 11 s on 16 vCPUs (AMD EPYC).", "Together these used 12 vCPU-minutes.", "Of these, the runs added for a study of the band edges with spin–orbit coupling (methods run: r²SCAN, r²SCAN+SOC) used 8.7 vCPU-minutes.", "A calculation may also rest on runs that weren't added for it."]}}